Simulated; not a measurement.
{"formula": "KTc2O2F9", "space_group": "P2/c", "property": "a calculation that gave no result", "of": {"calculation": "magnetocrystalline anisotropy", "settings": {"functional": "r2SCAN", "self-consistent": false}}, "method": {"name": "magnetocrystalline anisotropy, for the crystal as relaxed in r²SCAN+rVV10", "program": "dft"}, "notes": ["The remaining notes are on the crystal's structure and ground state.", "Without a U, the gap in r²SCAN+rVV10 of a compound with moments on an open d shell can be several times too narrow.", "r²SCAN+rVV10 can choose the wrong magnetic order, or give one to a crystal that really has none."], "caution": "The crystal's structure or ground state is in some doubt; see the notes after the results.", "structure": {"cell": {"a": 5.414, "b": 4.926, "c": 14.651, "beta": 105.6}, "sites": [["K", "2e", 0, 0.1547, 0.25], ["Tc", "4g", 0.358, 0.2588, 0.6089], ["O", "4g", 0.2471, 0.3875, 0.5033], ["F", "2f", 0.5, 0.9017, 0.25], ["F", "4g", 0.1076, 0.3802, 0.666], ["F", "4g", 0.1875, 0.0751, 0.0942], ["F", "4g", 0.3517, 0.0758, 0.9041], ["F", "4g", 0.4275, 0.4582, 0.3344]], "relaxed_in": "r²SCAN+rVV10", "starting_structure": "a guess, made by putting other elements into another crystal's structure, and relaxing or resizing it with learned potentials"}, "ground_state": {"method": "r²SCAN+rVV10", "program": "dft", "energy_above_hull_meV_per_atom": 0, "magnetic_order": "ferromagnetic", "kind_of_order_is_decided_in_this_method": false}, "notes_on_the_results": {"notes": ["The anisotropy is not settled, since second variation couldn't be solved, and self-consistent runs alone aren't made for an order of so low a symmetry. The finest k-mesh has 36 points, with a smearing of 0.05 eV.", "The remaining notes are on the crystal's structure and ground state.", "The magnetic order is undecided, since the lowest states are too close to rank with confidence.", "The gap depends on the order: in r²SCAN+rVV10 and on the same k-points, another state, with opposed spins and no net moment, has a gap that is 0.14 eV wider."]}, "run_times": {"this_calculation": ["r²SCAN single point with force-theorem magnetic anisotropy, stopped by an error (28 atoms, 36 k-points, spin-polarised): 31 s on 16 vCPUs (AMD EPYC).", "r²SCAN single point (28 atoms, 36 k-points, spin-polarised): 39 s on 16 vCPUs (Intel Xeon).", "pymatgen, Ewald sums of magnetic dipoles: 1 s on 4 vCPUs (Intel Xeon).", "Together these used 19 vCPU-minutes."]}}